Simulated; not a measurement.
{"film": "amorphous In–Ga–Zn oxide (In:Ga:Zn = 1:1:4)", "defect": "one F in place of an O", "series": "F atoms in place of O in amorphous In–Ga–Zn oxide (In:Ga:Zn = 1:1:4), from site to site", "method": "Plane-wave PAW DFT in our DFT code, at the one k-point (¼, ¼, ¼) and at the film's own fixed lattice. r²SCAN found the structures, with the middle of a smooth cutoff at 330 eV in the searches and then at 540 eV. HSE06, DD-PBE0 and HISS are single points at those structures, at 510 eV. DD-PBE0 has 1/ε∞ = 0.272 of exact exchange, by the film's calculated ε∞, and HISS is a double range-separated hybrid. An even number of electrons was relaxed without spin, and then tested for a lower magnetic state in r²SCAN, but not in the hybrids. \"HSE06, relaxed\" is no single point, but has each structure converged again in HSE06. At each charge DFT relaxed starting structures about the site. Where a first round of those gave a form of the wanted sort, with an even number of electrons, a learned potential proposed more. The lowest form of that sort was taken, which needn't be the lowest in the cell. Where hops were searched, it then settled, step by step, into any lower minimum that it reaches with its charge kept, either over less than 0.2 eV or, if that minimum is no hop away, by a way no higher than its lowest hop. The film wasn't annealed about it. At +1 it's the ion F⁻ at the chosen O's site, or within 2.5 Å of it. At −1, r²SCAN searched for a form that traps two further electrons on metals, of which one lies within 4.2 Å of that site or of the ion. Where there is none, or the level (+1/−1) lies over the conduction edge, it's a shallow donor as far as this search shows, and any such trap is at most metastable. Its starts had the ion at or beside its site, so that form and level are for an ion that has had no time to diffuse away. Parting into a neutral vacancy and a distant ion is often lower, and is estimated apart, where both were calculated. That adds the vacancy's formation energy to that of the added ion that is its cell's lowest in r²SCAN, with no interaction or barrier. Charge 0 wasn't searched, since all three traps of one electron that we tested gave it to the band in a larger cell. A hop moves the defect by over 1.5 Å, or changes which anions are bonded to each other. It keeps its charge all the way, and in r²SCAN has a barrier back of at least 0.15 eV. Ways on which the charge leaves for a band weren't aimed at, and don't count. A move of under 2.5 Å counts only if the ion both loses a metal and gains one. Changing places with an O was hardly searched. A hop may only cross the void that it's in, and leaving that can take several times as much, so the lowest doesn't show how mobile it is. Its hops were aimed at places between the film's atoms. Most leave its own site vacant, though an O may move in. Those by way of a second vacancy, which may be far lower, weren't searched. A hop's barrier is r²SCAN's highest saddle over the start, with no zero-point energy or correction for images. Where it has several, those within 0.1 eV of that one were tested too, and some lower ones, as where its prefactor is large. Its rate adds the waiting time over any of them that lengthens the wait by a quarter or more in some method. An untested one may still be the slowest. A rate is along that one way, and counts no time in any minimum but the start. A hop's end may fall further. A single hop may be undone, so these aren't the activation energies of diffusion. Climbing-image nudged elastic bands (NEBs) ran towards the likeliest neighbouring minima. A saddle was sought at each hump, and any that converged was relaxed down both sides, until saddles, or NEBs with no hump, joined the two ends, or a few rounds had run. The lowest hops found are given, with each sort of end in turn. Rates are from harmonic transition-state theory with quantum modes and no thermal expansion, times Skodje and Truhlar's tunnelling factor for a parabolic barrier. A prefactor is one saddle's rate divided by exp(−barrier/kT), so it includes the zero-point energy, which the barrier leaves out. Every method's rate has r²SCAN's prefactor, in which any other mode within 15 cm⁻¹ of zero counts as 15. The modes are the whole cell's, at the lower cutoff. Structures and charges are r²SCAN's. A way that was still unjoined after a few rounds of NEBs was dropped, unless those put it under every joined hop, in which case more were run. In, Ga and Zn count as bonded to O, F or N within 2.65, 2.35 and 2.5 Å, and to Cl within 0.35 more. Two anions are bonded within 2.1 Å, or 2.3 with Cl. A metal's count of O leaves out an added O₂. Its bond to O is broken or made if it passes that length by 0.15 Å on both sides.", "film's_making": "The film is modelled by 6 cubic, periodic and stoichiometric cells of 156 atoms, with no surface and no hydrogen of their own. A learned potential cooled each from a melt, at 10 K/ps from 1,900 to 700 K, at no pressure. 2 more of this film's cells were dropped for beginning to crystallise. r²SCAN relaxed the cells to zero pressure, though a cube keeps a shear stress of about 1 GPa, and aged them: it put a vacancy (neutral, and +2) or a proton at each O, or a hydride beside each metal atom, relaxed, undid that and relaxed again, and kept any form that was over 0.04 eV lower with no O–O or metal–metal bond. A wider search can still find lower ones. A sputtered or ALD film isn't made so, and its structure may differ.", "known_errors": "At 14 sites of seven such defects in two compositions, r²SCAN's search was repeated with about twice the starts and paths. Two, of F and Cl in an O's place, found lower starts and hadn't ended. Of the others' 14 lowest barriers, eight stayed within 0.05 eV, and six fell, by 3 to 23%, so a lower hop is often missed. Converged again in cells four times as large, in r²SCAN at the lower cutoff, 13 barriers moved by 0.06 eV (root mean square; 4% of their mean), and one of them by about 20%. Another, which moves 26 atoms, didn't converge there. At the same structures, 94 r²SCAN barriers, none of them O₂'s, differed in VASP by 0.05 eV (root mean square; 4% of their mean), and the oxide ion's by 9%. Against the RPA at the same structures, 131 barriers of F, Cl, N₂ and the oxide ion differed by 8% in r²SCAN, 4% in HSE06, 5% in DD-PBE0 and 14% in HISS (root mean squares, over their mean of 1.3 eV). These defects' prefactors weren't tested, and nor was the harmonic approximation.", "lab_check": "We know of no measured barrier or rate that is surely this defect's, so these values are unchecked.", "cell": {"atoms": "In12 Ga12 Zn48 O84", "side_Å": 12.43, "film's_density_g/cm³": 5.7}, "site": "cell 2, site 146 (InGaZn), an O that was chosen at random, apart from its cell's others", "charges": [{"charge": "+1", "start": {"it_is": "a fluoride ion", "its_anions": [{"atom": "F", "its_metals_(and_how_many_O_each_has)": "Ga at 2.05 Å (4 O), In at 2.22 Å (5 O), Zn at 2.46 Å (4 O)", "Bader_charge_e": -0.8}]}, "search": "18 relaxations at neighbouring places, 16 NEBs and 10 saddles, some of which may be the same", "hops": [{"hop": "F moves to another place", "its_move_Å": 3.04, "its_metals": {"kept": "none", "lost": "InGaZn", "gained": "In2Zn"}, "from_its_site_at_the_start_and_the_end_Å": [0.2, 3.0], "an_O_ends_within_1_Å_of_where_it_was": false, "saddles_on_the_way": 1, "film's_change": {"furthest_move": "F by 3.04 Å", "move_over_0.5_Å": "1 F, 8 O, 4 Zn, 1 Ga and 1 In", "bonds_broken": "3 In–O and 4 Zn–O", "bonds_made": "6 Zn–O"}, "saddle": {"its_unstable_mode_moves_most": "O", "its_anions": [{"atom": "F", "its_metals_(and_how_many_O_each_has)": "Zn at 2.20 Å (3 O), In at 2.26 Å (4 O), In at 2.34 Å (5 O)", "Bader_charge_e": -0.81}], "moving_O's_metals": "Zn at 1.93 Å (4 O), In at 2.07 Å (4 O), In at 2.14 Å (6 O)", "atoms_within_3.5_Å_of_the_moving_O_xyz": "O 0.00 0.00 0.00; Zn -1.46 0.01 1.26; In 1.12 -1.73 -0.16; In 0.59 1.79 -1.01; F 0.98 -0.82 -2.22; Zn -1.20 -0.58 -2.25; O -1.16 1.36 -2.18; O -0.59 -2.89 0.04; O -0.14 2.85 0.79; O 2.07 0.80 2.01; O -3.07 0.66 0.27; O -0.93 1.02 2.89; Zn 0.66 2.07 2.37; Zn -2.59 1.92 -1.13; O 2.54 -1.91 1.43", "imaginary_wavenumber_cm⁻¹": 66}, "end": {"it_is": "a fluoride ion", "its_anions": [{"atom": "F", "its_metals_(and_how_many_O_each_has)": "Zn at 2.10 Å (3 O), In at 2.24 Å (4 O), In at 2.43 Å (5 O)", "Bader_charge_e": -0.81}]}, "end_over_the_start_eV": {"r²SCAN": 1.13, "HSE06": 1.19, "DD-PBE0": 1.21, "HISS": 1.34, "HSE06, relaxed": 1.18}, "barrier_eV": {"r²SCAN": 1.37, "HSE06": 1.4, "DD-PBE0": 1.4, "HISS": 1.38, "HSE06, relaxed": 1.4}, "barrier's_range_across_methods": {"eV": 0.04, "percent_of_their_mean": 3}, "zero-point_change_eV": 0.01, "rates": {"100 °C": {"prefactor_THz": 13.0, "log10_of_the_rate_per_second": {"r²SCAN": -5.4, "HSE06": -5.8, "DD-PBE0": -5.8, "HISS": -5.6, "HSE06, relaxed": -5.9}, "range_in_decades": 0.5}, "250 °C": {"prefactor_THz": 15.0, "log10_of_the_rate_per_second": {"r²SCAN": 0.0, "HSE06": -0.3, "DD-PBE0": -0.3, "HISS": -0.2, "HSE06, relaxed": -0.4}, "range_in_decades": 0.4}, "400 °C": {"prefactor_THz": 15.0, "log10_of_the_rate_per_second": {"r²SCAN": 3.0, "HSE06": 2.7, "DD-PBE0": 2.7, "HISS": 2.8, "HSE06, relaxed": 2.7}, "range_in_decades": 0.3}}, "notes": ["In HISS there is little or no barrier back, so the end wouldn't last.", "Much of the cell rearranges on the way, so its barrier and prefactor may depend strongly on the cell's size."]}], "barriers_of_the_other_hops_that_were_found,_in_r²SCAN_at_the_lower_cutoff_eV": [1.77, 2.51, 2.59, 2.71]}], "note_on_the_runs": "A run of rough relaxations has up to four, with the time of all and the steps of the longest.", "run_times": ["rough r²SCAN relaxations of a search, in our DFT code, 5 runs (156 atoms): 375 to 1,186 s each on 4 vCPUs (AMD EPYC, AMD EPYC 9755, Intel Xeon).", "rough r²SCAN bands, with their saddles and descents, in our DFT code, 16 runs (156 atoms): 411 to 6,636 s each on 4 vCPUs (AMD EPYC, AMD EPYC 9755, Intel Xeon).", "r²SCAN saddle search and single point, in our DFT code (156 atoms): 235 s on 8 vCPUs (AMD EPYC 9755).", "single points in HSE06, DD-PBE0, HISS, with the search for lower states, in our DFT code, 2 runs (156 atoms): 40 s each on one H100.", "HSE06 saddle search and single point, in our DFT code (156 atoms): 57 s on one H100.", "r²SCAN relaxation and single point, in our DFT code (156 atoms): 204 s on 8 vCPUs (AMD EPYC 9755).", "HSE06 relaxation and single point, in our DFT code (156 atoms): 31 s on one H100.", "the whole cell's rough r²SCAN force constants, by finite differences, in our DFT code, 2 runs (156 atoms): 169 to 172 s each on one H100."]}